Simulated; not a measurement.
{"formula": "(H3O)2GeF6·2H2O", "space_group": "P2_1/c", "property": "effective masses", "method": {"name": "r²SCAN+rVV10 without spin–orbit coupling or phonons, as the bare bands' conductivity masses, averaged over each edge's carriers at 300 K", "program": "The DFT code and BoltzTraP2 26.3.1"}, "notes": ["A carrier's mass is the harmonic mean over directions.", "The distance to the next band is the least at one k-point, among the states within 0.1 eV of the edge.", "Values are capped at 50 mₑ. A heavier mass is only rough, and the interpolation's noise can make it far too light.", "Coordinates of k are in the reciprocal axes of the conventional cell.", "The remaining notes are on the crystal's structure and ground state.", "In a crystal of molecules, the gap in r²SCAN+rVV10 was typically 35 to 45% narrower than by G₀W₀ in our tests."], "caution": "Some of these results are doubtful; see the notes after them.", "values": {"electron_mass_mₑ": 0.6, "electron_masses_by_direction_mₑ": {"at 17° from a": 0.58, "along b": 0.6, "at 17° from the normal to the ab plane": 0.62}, "electron_density_of_states_mass_mₑ": 0.59, "effective_density_of_conduction_states_at_300_K_per_cm3": 1.1e+19, "conduction_bottom_at": "Γ", "distance_to_the_next_conduction_band_eV": 1.12, "hole_mass_mₑ": 6.6, "hole_masses_by_direction_mₑ": {"along c": 2.8, "along b": 10, "normal to the bc plane": "over 50"}, "hole_density_of_states_mass_mₑ": 9.5, "effective_density_of_valence_states_at_300_K_per_cm3": 7.4e+20, "valence_top_at": "zone-boundary point k = (0.5, 0, 0)", "distance_to_the_next_valence_band_eV": 0.0}, "structure": {"cell": {"a": 6.028, "b": 10.033, "c": 6.417, "beta": 106.49}, "sites": [["Ge", "2a", 0, 0, 0], ["O", "4e", 0.2989, 0.1142, 0.5732], ["O", "4e", 0.3995, 0.7227, 0.2777], ["H", "4e", 0.1792, 0.1168, 0.6512], ["H", "4e", 0.2191, 0.1263, 0.4162], ["H", "4e", 0.2547, 0.7312, 0.7696], ["H", "4e", 0.3987, 0.6425, 0.3639], ["H", "4e", 0.4318, 0.1919, 0.6347], ["F", "4e", 0.0341, 0.604, 0.7393], ["F", "4e", 0.0695, 0.1455, 0.1723], ["F", "4e", 0.298, 0.5212, 0.5205]], "relaxed_in": "r²SCAN+rVV10", "starting_structure": "a guess, made by putting other elements into another crystal's structure, and relaxing or resizing it with learned potentials"}, "ground_state": {"method": "r²SCAN+rVV10", "program": "dft", "energy_above_hull_meV_per_atom": 0, "magnetic_order": "none"}, "notes_on_the_results": {"notes": ["Holes, whose edge lies at the zone-boundary point k = (0.5, 0, 0): 2.83 mₑ along c, 10.3 along b and 380 normal to the bc plane, with a harmonic mean of 6.62. Their density-of-states mass, with all bands and valleys, is 9.55 mₑ. At the edge's own wavevector, the next band lies 0.10 eV lower. Among the states within 0.1 eV of the edge, that vertical distance falls to zero."], "on_the_method": {"known_error": "We have no test on crystals of molecules or on bands as narrow as its holes', whose masses depend strongly on the functional, and whose real carriers often hop as small polarons."}}, "run_times": {"this_property": ["r²SCAN+rVV10 single point with band energies, 5 runs (42 atoms, 36 k-points): from 6 s (bands at 50 k-points) to 46 s (bands at 320 k-points) on 16 vCPUs, summing to 1.9 min.", "BoltzTraP2, band interpolation and Boltzmann transport (42 atoms, 5 bands, 456 irreducible k-points): 4 s on 4 vCPUs (Intel Xeon).", "Together these used 31 vCPU-minutes."]}}